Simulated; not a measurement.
{"reaction": "MoI4 + HI → MoHI5", "what": "Oxidative addition in the gas: the metal inserts into the I–H bond of HI.", "about": "One reaction of two uncharged molecules in the gas. The first is a precursor for atomic layer or chemical vapour deposition, a fragment of one or the product of its earlier exchanges, and the other a co-reactant, etchant, by-product or radical that it may meet. Such reactions run where doses overlap, and are only analogues of those on a surface. The reaction was listed by rule, so the same pair may react faster in another way, and its molecules may never have been made. Each is taken as a monomer, though some, such as BH3 and many of Al's, dimerise. Formulas show which atoms are joined, and no multiple bonds.", "method": {"program": "PySCF 2.15.1, in Gaussian basis sets with density fitting. Elements beyond Kr have scalar-relativistic core potentials, and lighter ones no relativity.", "search": "The learned potential OrbMol-v2 searched each molecule's shapes, conformers and spins. It sought the path from random guesses with the bonds half made, and by drawing the free molecules together, and followed each saddle down on both sides. Isomers of one complex are taken to interconvert freely.", "structures": "The lowest few forms of each molecule and the lowest path's saddles were relaxed in ωB97X-D3(BJ), in def2-TZVP with def2-SVP on C and H. So were that path's intermediates, and the reactants' complex and the deepest one where the potential binds them by over 34 kJ/mol, in one whole spin. That functional also gave the harmonic vibrations (by finite differences), the dipoles, the Mayer bond orders and the Hirshfeld charges, whose free atoms are spherical, spin-restricted Hartree–Fock ones.", "energies": "Single points on those structures in def2-TZVPD, with no counterpoise correction. ωB97M-V is the main method, and each molecule has the spin that is lowest in it. Open shells are unrestricted, and so is a singlet saddle, pair's complex or molecule with a partly filled d shell, where ωB97X-D3(BJ) finds that lower. Those states were tested for stability only in that functional, from which the others start. The d⁰ molecules of Cr, Ru and Os were tested too, unless a doubt says otherwise, but are taken as open shells only where all four functionals prefer that by 8 kJ/mol or more, since exact exchange favours it. Other singlet molecules are restricted and untested. r²SCAN has no exact exchange, and usually puts barriers too low. Spin–orbit coupling is left out, but for the levels of free O, OH and halogen atoms, which are from separate first-order PBE0 runs in our DFT code.", "CCSD(T)": "On restricted Hartree–Fock orbitals with a frozen core, in def2-TZVPP, plus MP2's change on going to def2-QZVPP. It isn't extrapolated to a complete basis. Transition metals' outer s and p shells, and the d shells of Ga to Br and In to I, are correlated in these valence bases with no counterpoise correction, which overbinds their saddles and complexes (by up to 26 kJ/mol, or 39%, in a few tests in MP2).", "thermal_terms": "Ideal gases at 1 bar, of rigid rotors with unscaled harmonic vibrations, each in one conformer. The entropy of modes under about 100 cm⁻¹ is damped by Grimme's formula. All the methods share these terms."}, "known_errors": ["Against measurements on small molecules, ωB97M-V missed three of our five marks. Its reaction enthalpies are off by 7 kJ/mol on average (8%) in 27 cases with no transition metal, which passed, and by 20 (24%) in 14 with one, which missed. Its 16 rates of abstraction are off threefold on average, which passed. Its 12 other rates are off twentyfold, and their changes between like cases by 106%, which missed. The worst are its only two of transition metals: Ti(NMe2)4 with NH3 is ten million times too slow, for no known reason, and Fe(CO)4 with H2, which changes spin, 20,000 times too fast. Its 20 activation energies are off by 7 kJ/mol (42%), which missed. In that order CCSD(T), which lacks that Ti case, is off by 6%, 16%, elevenfold, eightfold and 21%. Four more cases have no calculated rate. Nearly all the rates are of silanes and germanes, and none is of Mo, W, Ru, Rh or Ir, nor of an exchange between centres, a silylation, an addition to an oxo or a transfer of O.", "In 47 random cases with a rate, most of them small, a separate search from other random starts gave one over ten times higher in 1 (2%), by 300,000 times, and over ten times lower in 2.", "DFT refines only the potential's lowest saddle for a stage, unless that fails. "], "molecules": {"MoI4": {"spin": "triplet", "other_spins_over_it_kJ_mol": {"singlet, as one determinant that mixes spins (⟨S²⟩ is 1.01 in ωB97M-V), so the pure spin's gap can be twice this": {"ωB97M-V": 33.4, "PW6B95-D3(BJ)": 30.6, "PBE0-D3(BJ)": 33.5, "r²SCAN-D4": 39.8}}, "charges_e": ["Mo +0.34"], "dipole_D": 0.0, "symmetry_number": 12}, "HI": {"spin": "singlet", "reacting_bonds": ["I–H 1.61 Å, order 0.99"], "charges_e": ["I -0.06"], "dipole_D": 0.51, "symmetry_number": 1}, "MoHI5": {"spin": "singlet", "reacting_bonds": ["Mo–I 2.66 Å, order 1.15", "Mo–H 1.63 Å, order 0.75"], "charges_e": ["Mo +0.35"], "dipole_D": 1.92, "symmetry_number": 1}}, "the_parted_bond_in_the_product": "I–H 2.32 Å, order 0.05", "reaction_enthalpy_at_298_K_kJ_mol": {"ωB97M-V": 120.3, "PW6B95-D3(BJ)": 77.8, "PBE0-D3(BJ)": 80.9, "r²SCAN-D4": 79.2, "CCSD(T)": 68.9, "range": "51.4 kJ/mol, 60% of their mean size", "signs": "agree"}, "of_which_zero_point_kJ_mol": 9.2, "reaction_entropy_at_298_K_J_mol_K": -147.5, "ωB97M-V_reaction_free_energy_at_1_bar_kJ_mol": {"100 °C": 175.5, "200 °C": 190.4, "300 °C": 205.2, "400 °C": 219.8}, "paths": [{"whole_spin": "singlet", "tries": 192, "path": "The lowest found, which DFT didn't confirm whole, so it has no rate. A lower one may exist.", "stages": [{"no_saddle_in_DFT": "The potential has one between the reactants' complex and the product. DFT converged one from it, but its descents didn't reach those minima.", "electronic_energy_of_the_potentials_saddle_over_the_free_reactants_kJ_mol": {"ωB97M-V": 121.9, "PW6B95-D3(BJ)": 78.9, "PBE0-D3(BJ)": 81.4, "r²SCAN-D4": 71.0, "range": "50.9 kJ/mol, 58% of their mean size", "signs": "agree"}}]}, {"whole_spin": "triplet", "tries": 240, "path": "None was found, which doesn't show that the reaction is slow."}], "run_times": ["search over shapes, conformers and spins, with the learned potential OrbMol-v2, 3 runs (2 to 7 atoms): 7 to 21 s each on 4 vCPUs (AMD EPYC, Intel Xeon).", "ωB97X-D3(BJ) relaxations and vibrations, and single points in four functionals, in PySCF (5 atoms): 7,653 s on 16 vCPUs (AMD EPYC).", "ωB97X-D3(BJ) relaxations and vibrations, and single points in four functionals, in PySCF (2 atoms): 11 s on 4 vCPUs (AMD EPYC).", "ωB97X-D3(BJ) relaxations and vibrations, and single points in four functionals, in PySCF (7 atoms): 2,016 s on 8 vCPUs (AMD EPYC).", "search for a reaction's path, with the learned potential OrbMol-v2, 4 runs (7 atoms): 145 to 258 s each on 16 vCPUs (AMD EPYC, Intel Xeon).", "ωB97X-D3(BJ) saddle search and vibrations, and single points in four functionals, in PySCF (7 atoms): 18,603 s on 8 vCPUs (AMD EPYC).", "CCSD(T) in a triple-zeta basis, and MP2 in that and a quadruple-zeta one, in PySCF, 2 runs (5 to 7 atoms): 5,055 to 5,067 s each on 32 vCPUs (AMD EPYC).", "CCSD(T) in a triple-zeta basis, and MP2 in that and a quadruple-zeta one, in PySCF (2 atoms): 5 s on 4 vCPUs (AMD EPYC)."]}